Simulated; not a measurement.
{"formula": "Ba2Cu15Zn2", "space_group": "R-3m", "property": "plasma frequency and Fermi velocity", "method": {"name": "r²SCAN", "program": "The DFT code and BoltzTraP2 26.3.1", "known_error": "In our tests on 28 metals, its plasma frequencies missed the measured ones by 13% in the median and were mostly too high, most of all in the magnets Fe and FeSn, at 1.7 and 2.6 times the measured."}, "notes": ["BoltzTraP2 interpolated the bands from 1794 irreducible k-points. The sums over the Fermi surface are at 300 K, without spin–orbit coupling. The plasma frequency is Drude's, unscreened. All electrons are taken to have one mean free path λ, which isn't calculated. Correlations that make electrons heavier are left out."], "values": {"plasma_frequency_eV": 3.89, "rms_fermi_velocity_1e5_m_per_s": 5.08, "resistivity_times_mean_free_path_1e-16_ohm_m2": 17.9, "lowest_plasma_frequency_eV": 3.51, "highest_plasma_frequency_eV": 4.57, "resistivity_times_mean_free_path_along_best_axis_1e-16_ohm_m2": 13.4, "resistivity_times_mean_free_path_along_worst_axis_1e-16_ohm_m2": 21.5}, "structure": {"cell": {"a": 8.789, "c": 12.747}, "sites": [["Ba", "6c", 0, 0, 0.3534], ["Cu", "9d", 0.5, 0, 0.5], ["Cu", "18f", 0.2837, 0, 0], ["Cu", "18h", 0.1582, 0.8418, 0.1744], ["Zn", "6c", 0, 0, 0.0978]], "relaxed_in": "r²SCAN", "starting_structure": "a guess, made by putting other elements into a known structure and scaling its cell"}, "ground_state": {"method": "r²SCAN", "program": "dft", "energy_above_hull_meV_per_atom": 71, "magnetic_order": "none"}, "notes_on_the_results": {"notes": ["The plasma frequency is 3.51 eV in the ab plane and 4.57 along c, with a root mean square of 3.89. On their own k-mesh, these sums have 0.34 states per eV and atom at the Fermi level.", "The resistivity times λ is 21.5 × 10⁻¹⁶ Ω m² in the ab plane and 13.4 along c, with a harmonic mean of 17.9."]}, "run_times": {"this_property": ["r²SCAN single point with band energies, 13 runs (19 atoms, 175 k-points): from 19 s (bands at 44 k-points) to 2.3 min (bands at 449 k-points) on 16 vCPUs (Intel Xeon), summing to 19 min.", "BoltzTraP2, band interpolation and Boltzmann transport, 5 runs (19 atoms, 7 bands): from 3 s (44 irreducible k-points) to 20 s (1,794 irreducible k-points) on 4 vCPUs (AMD EPYC), summing to 37 s.", "Together these used 5.1 vCPU-hours."]}}